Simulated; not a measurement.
{"formula": "Mg2GaSi", "space_group": "Amm2", "property": "orbital make-up of the electronic states", "method": {"name": "r²SCAN, with Löwdin's projections of the states", "program": "our DFT code", "known_error": "In our tests on 61 crystals, our DFT code and VASP agreed within 0.05 eV on a centre and 1 point on a share nine times in ten, but another choice of orbitals often changes a share by 10 to 60% of itself, and typically moves a centre by 0.1 eV, or by 0.3 for an early metal's d and 0.7 for a metal's p."}, "notes": ["Our DFT code projects the states on free atoms' orbitals, made orthogonal by Löwdin's method, and our own script averages over energy, so counts and shares are approximate.", "A shell's centre is the mean energy of the middle 80% of its filled states, over all its element's atoms, and its marks are the means around their 10% and 90% points. Its count includes its share of the bonds, so a formally empty shell has one too.", "Energies are from the Fermi level, and states are counted down to −17 eV. A shell may have gaps between its marks, so its centre is a mean and needn't be a level. Weight in a distant band can pull a mark far out, and the centre too.", "Densities of states are of both spins, and are converged to about 5%, except beside narrow peaks and in dips. Those at the Fermi level are averaged over about 0.1 eV, so beside a steep edge they take in its tail.", "The rest of the states lies in shells that aren't named, such as most elements' outer s, or in no orbital, as between the atoms. Most metals' empty p shells aren't projected on, so their neighbours' counts and shares take in part of that weight."], "structure": {"cell": {"a": 3.917, "b": 4.109, "c": 9.531}, "sites": [["Mg", "2a", 0, 0, 0], ["Mg", "2b", 0.5, 0, 0.2761], ["Ga", "2a", 0, 0, 0.7168], ["Si", "2b", 0.5, 0, 0.5598]], "relaxed_in": "r²SCAN", "starting_structure": "a guess, made by putting other elements into another crystal's structure, and relaxing or resizing it with learned potentials"}, "values": {"filled_shells": {"Ga 4s": {"electrons_per_atom": 1.4, "centre_eV": -6.96, "lower_mark_eV": -10.4, "upper_mark_eV": -2.4}, "Ga 4p": {"electrons_per_atom": 3.1, "centre_eV": -3.43, "lower_mark_eV": -8.0, "upper_mark_eV": -1.0}, "Si 3p": {"electrons_per_atom": 3.7, "centre_eV": -3.3, "lower_mark_eV": -6.8, "upper_mark_eV": -1.1}}, "states_at_the_fermi_level_per_eV_per_atom": 0.16, "mean_states_per_eV_per_atom_in_ranges_from_the_fermi_level": {"−1.5 to 0 eV": 0.23, "−0.3 to 0 eV": 0.17, "0 to 0.3 eV": 0.18, "0 to 1.5 eV": 0.32}, "shares_at_the_fermi_level_percent": {"Ga 4p": 40, "Si 3p": 34, "Ga 4s": 6, "the rest": 20}, "states_at_the_fermi_level_per_eV_per_atom_of_its_element": {"Ga 4s": 0.036, "Ga 4p": 0.25, "Si 3p": 0.21}}, "ground_state": {"method": "r²SCAN", "program": "our DFT code", "energy_above_hull_meV_per_atom": 46, "magnetic_order": "none"}, "notes_on_the_results": {"notes": ["Within 1.5 eV of the Fermi level the density of states, per eV and atom and averaged over about 0.1 eV, is highest (0.44) at +1.30 eV. Within 1.5 eV of the Fermi level it is lowest (0.16) at the Fermi level."]}, "run_times": {"this_property": ["Our DFT code, r²SCAN single point with density of states (4 atoms, 900 k-points, 17×17×17 k-mesh for the density of states): 16 s on 16 vCPUs (AMD EPYC)."]}}